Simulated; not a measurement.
{"title": "Diffusion of Al through Nb₄N₃, as an interstitial", "series": ["Al in conducting nitrides, between the sites", "Guests in Nb₄N₃, between the sites"], "method": "Plane-wave PAW DFT in our DFT code, in a neutral periodic cell of the ideal crystal, of fixed size, at 0 K, with no zero-point energy or spin–orbit coupling. The learned potentials PET-MAD-S 1.6 and PET-OMat-S 1.0 proposed starting structures, and give none of the values. r²SCAN relaxed them with quicker settings: a 2×2×2 k-mesh, a smearing of 0.2 eV, coarser grids, larger cores for a host's late metals, and plane waves that fade out around 390 eV. r²SCAN's energies are single points at those structures, on a 6×6×6 mesh (interpolated from a coarser one) with that cutoff at 510 eV and a search for lower electronic and magnetic states, and are extrapolated from a smearing of 0.1 eV to none. PBEsol, RPBE and optB86b-vdW gave single points on the coarse mesh, with spin only where r²SCAN has moments and with those structures stretched to each one's own lattice, and take r²SCAN's correction for the mesh. HSE06 did likewise at r²SCAN's lattice, for r²SCAN's lowest form and highest saddle alone, though a hybrid on so coarse a mesh is unreliable in a conductor.", "search": "As the barrier was high, each potential first led a narrow search of its own. Since a low form had been set aside, a wider search let a displaced atom go about 6.1 Å from the guest, in place of 4.7. That one is kept, and with the quicker settings its highest saddle lay 0.24 eV lower in r²SCAN. In it the potential found 23 forms and tried 148 paths between them. Over all the searches, r²SCAN made 56 relaxations, screened the saddles that could matter by single points, and made 38 climbing-image elastic bands, from bent starts. No saddle's vibrations were calculated. The search lets the guest push out a host atom that stays near, but adds no other defect to the ideal crystal. This is diffusion through the perfect lattice, while in a real film grain boundaries are often much faster.", "definitions": "The migration barrier is the highest saddle of the lowest path found on which the guest can travel without end, over the defect's lowest form. The highest saddle over the guest's own element is the solution energy plus the barrier. The guest comes from face-centred cubic Al. A relaxation volume is by how much the defect would swell the crystal at a fixed shape (which the bulk modulus also assumes), and directions are on the conventional cell's three axes.", "known_errors": "Interstitials' barriers in compounds haven't been checked against measurements. In tests, a final mesh 1.6 times as dense moved 9 barriers by 0.01 eV on average (0.4% of their size, and 0.03 eV at most), and 21 vacancies' formation energies by 0.03 eV on average (1.4% of their size, and 0.13 eV at most). Cells of twice the size moved 14 barriers by 0.09 eV on average (3.0% of their size, and 0.39 eV at most), and 12 vacancies' formation energies by 0.07 eV on average (2.3% of their size, and 0.29 eV at most). VASP in our DFT code's place moved 7 barriers by 0.01 eV on average (0.3% of their size, and 0.02 eV at most), and 4 vacancies' formation energies by 0.01 eV on average (0.3% of their size, and 0.02 eV at most). The search can miss a lower path or form. Of 53 routes that a test searched again, twice as hard and with other potentials, 4 ended with a saddle or a resting form over 0.1 eV lower, and 2 with one that much higher, by up to 23% of the barrier. ", "host": {"name": "Nb₄N₃", "structure": "Nb₄N₃ type, which is rock salt with ordered vacancies on a quarter of the nitrogen sites", "space_group": "I4/mmm (139)", "r²SCAN lattice constants, Å": [4.396, 4.396, 8.615], "r²SCAN bulk modulus, GPa": 299, "supercell": "112 sites, at least 12.31 Å from their images", "formation energy, eV per atom": {"r²SCAN": -1.13, "PBEsol": -1.17, "RPBE": -0.84, "optB86b-vdW": -1.16}, "r²SCAN mean Bader charges, e": {"Nb": 1.36, "N": -1.82}, "r²SCAN chemical potentials, in eV from the pure elements'": {"Nb-rich (where N vacancies cost nothing)": {"Nb": -0.1, "N": -2.51}, "N-rich (where Nb vacancies cost nothing)": {"Nb": -1.73, "N": -0.34}}}, "values": {"migration barrier, eV": {"r²SCAN": 3.0, "PBEsol": 3.21, "RPBE": 2.76, "optB86b-vdW": 3.12, "HSE06": 2.9}, "solution energy, eV": {"r²SCAN": 5.13, "PBEsol": 4.77, "RPBE": 4.75, "optB86b-vdW": 4.66}, "highest saddle over the guest's own element, eV": {"r²SCAN": 8.13, "PBEsol": 7.98, "RPBE": 7.51, "optB86b-vdW": 7.78}, "directions": "That barrier is for travel within the (0 0 1) plane or any equivalent.", "migration barrier in all three dimensions (an upper bound), eV": {"r²SCAN": 3.92, "PBEsol": 4.53, "RPBE": 3.95, "optB86b-vdW": 4.36}, "agreement": "r²SCAN, PBEsol, RPBE and optB86b-vdW put the migration barrier from 2.76 to 3.21 eV, a spread of 15% of r²SCAN's value."}, "rates": {"about": "Each is log₁₀ of a rate in s⁻¹, as ν exp(−E/kT) with that functional's energy. ν is 11 THz, the frequency in a sine-shaped well of the limiting hop's r²SCAN height, length and mass. That leaves out the entropy and the number of equivalent hops, which can add two or more decades, and an error of 0.1 eV is 0.75 decades at 400 °C.", "one interstitial's passages over the highest saddle": {"100 °C": {"r²SCAN": -27.5, "PBEsol": -30.3, "RPBE": -24.3, "optB86b-vdW": -29.1}, "400 °C": {"r²SCAN": -9.4, "PBEsol": -11.0, "RPBE": -7.7, "optB86b-vdW": -10.3}, "800 °C": {"r²SCAN": -1.1, "PBEsol": -2.0, "RPBE": 0.1, "optB86b-vdW": -1.6}}}, "the lowest form, in r²SCAN": {"form": "The guest lies off the sites, 2.08 Å from the nearest.", "guest's nearest atoms' distances, Å": {"Nb": [2.36, 2.36, 2.4, 2.4, 2.4, 2.4]}, "guest's Bader charge, e": 0.74, "guest's Bader volume, Å³": 9.0, "guest's moment, μB": 0.0, "relaxation volume, Å³": 14.0, "atoms around the guest (x y z from it, Å)": "Nb 0.00 -0.01 -2.36; Nb 0.00 0.00 2.36; Nb 0.00 -2.40 0.00; Nb 2.40 0.00 0.00; Nb 0.00 2.40 0.00; Nb -2.40 0.00 0.00; N 2.23 0.00 2.17; N 0.00 2.23 2.17; N -2.23 0.00 2.17; N 0.00 -2.23 2.17; N 0.00 2.23 -2.17; N 2.23 0.00 -2.17; N 0.00 -2.23 -2.17; N -2.23 0.00 -2.17; N 2.21 2.21 0.00; N 2.21 -2.21 0.00; N -2.21 2.21 0.00; N -2.22 -2.21 0.00"}, "the highest saddle, in r²SCAN": {"on a hop in which": "an atom of N moves 3.03 Å", "that atom's nearest atoms' distances, Å": {"Nb": [1.9, 1.91, 2.06, 2.27]}, "guest's nearest atoms' distances, Å": {"Nb": [2.36, 2.38, 2.4, 2.42, 2.44, 2.46], "N": [2.93, 3.01, 3.02]}, "guest's Bader charge, e": 0.69, "guest's Bader volume, Å³": 9.4, "guest's moment, μB": 0.0, "relaxation volume, Å³": 21.8, "atoms around the guest (x y z from it, Å)": "Nb 0.36 0.01 2.33; Nb 0.15 2.37 -0.25; Nb -2.38 -0.13 -0.26; Nb 0.14 -0.06 -2.41; Nb 0.12 -2.43 -0.13; Nb 2.45 -0.10 -0.19; N -2.19 -0.17 1.93; N -2.13 2.11 -0.28; N 0.12 -2.22 2.04; N -2.11 -2.31 -0.17; N 2.43 -0.10 1.99; N 2.34 2.13 -0.18; N -2.11 -0.11 -2.37; N 0.13 2.14 -2.35; N 0.13 -2.29 -2.30; N 2.33 -2.30 -0.16; N 2.35 -0.09 -2.33; N -0.78 1.63 2.91"}, "path": {"about": "Energies here are r²SCAN's with the quicker settings, over form A, which is the lowest with the final ones. These hops can be repeated without end, and each round advances the guest by 4.4 Å along [0 1 0] on average.", "forms": {"A": {"energy, eV": 0.0, "form": "The guest lies off the sites, 2.08 Å from the nearest."}, "B": {"energy, eV": 0.86, "form": "The guest lies off the sites, 1.83 Å from the nearest. Empty or shared site: N (2.7 Å from the guest). An atom of N (4.9 Å from the guest) lies off the sites, 2.17 Å from an atom of Nb."}, "C": {"energy, eV": 1.86, "form": "The guest is on a site of N, 0.31 Å from its centre. An atom of N (3.3 Å from the guest) lies off the sites, 2.15 Å from an atom of Nb."}}, "hops": [{"from": "A", "to": "B", "in which": "an atom of N moves 3.03 Å", "top, eV": 3.13}, {"from": "B", "to": "C", "in which": "the guest moves 2.54 Å", "top, eV": 2.62}, {"from": "C", "to": "B", "in which": "the guest moves 2.83 Å", "top, eV": 2.62}, {"from": "B", "to": "A", "in which": "an atom of N moves 3.03 Å", "top, eV": 3.13}]}, "run_times": ["r²SCAN relaxation of the perfect supercell, in our DFT code (112 atoms): 61 s on 16 vCPUs (AMD EPYC).", "r²SCAN single points at the full cutoff, on the fine mesh with a search for lower electronic states, and on the coarse mesh, in our DFT code, 4 runs (112 to 113 atoms): 877 to 4,139 s each on 16 vCPUs (AMD EPYC, Intel Xeon).", "single points in PBEsol, RPBE, optB86b-vdW, in our DFT code, 2 runs (112 to 113 atoms): 143 to 505 s each on 8 vCPUs (AMD EPYC).", "relaxations of a reference crystal or molecule in each functional, in our DFT code, 8 runs (1 to 7 atoms): 6 to 106 s each on 8 vCPUs (AMD EPYC, Intel Xeon).", "a search for forms and paths with the learned potential PET-OMat-S 1.0, which only proposes structures, 2 runs (113 atoms): 1,230 to 2,439 s each on 8 vCPUs (AMD EPYC).", "a stretch of the search for the lowest path, which is many r²SCAN relaxations and elastic bands, in our DFT code, 15 runs (113 atoms): 3 to 6,356 s each on 16 vCPUs (AMD EPYC, Intel Xeon).", "a search for forms and paths with the learned potential PET-MAD-S 1.6, which only proposes structures (113 atoms): 2,107 s on 8 vCPUs (Intel Xeon).", "single points in HSE06, in our DFT code (113 atoms): 118 s on one H100."]}